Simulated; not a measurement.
{"series": "incorporation of an adatom, as the dopant changes (its sublattice: cation sites; crystal: GaN; face: (11-20); cover: none)", "what_changes": "the dopant", "about": "These values are gathered from the members' own records, and the series may have further members that aren't given here. A pair of members is compared in the methods that have both. The methods disagree on it if two put it in opposite orders, each by more than any stated margin, and it's otherwise too close to tell if one is within that margin. Signs are counted likewise. A percentage is null where the mean size is within the margin. Agreement between methods doesn't show that they're right.", "quantities": [{"quantity": "the incorporation energy, in eV", "methods_and_checks": ["Plane-wave PAW DFT on slabs in the DFT code, with no zero-point terms. A learned potential proposed the structures, r²SCAN+rVV10 converged them, and any other method is a single point on those. This sort of energy hasn't been checked against measurements. RPBE has no dispersion term, so can put a state that dispersion binds, as it does a large adsorbed molecule, far too high. The methods' agreement is therefore also counted without it."], "members": [{"member": "Al", "note": "Its own record lists a doubt.", "r²SCAN+rVV10": -1.74, "HSE06-D3(BJ)": -1.69, "rev-vdW-DF2": -1.73, "RPBE": -1.7}, {"member": "Be", "r²SCAN+rVV10": -1.82, "HSE06-D3(BJ)": -1.87, "rev-vdW-DF2": -2.02, "RPBE": -2.02, "ωB97M-V": -1.93}, {"member": "Ge", "r²SCAN+rVV10": -0.51, "HSE06-D3(BJ)": -0.56, "rev-vdW-DF2": -0.53, "RPBE": -0.52, "ωB97M-V": -0.55}, {"member": "In", "note": "Its own record lists a doubt.", "r²SCAN+rVV10": 1.09, "HSE06-D3(BJ)": 1.12, "rev-vdW-DF2": 1.03, "RPBE": 1.05}, {"member": "Mg", "r²SCAN+rVV10": -0.78, "HSE06-D3(BJ)": -0.74, "rev-vdW-DF2": -0.8, "RPBE": -0.87, "ωB97M-V": -0.83}, {"member": "Sc", "note": "Its own record says why its value may be off, so it's left out here."}, {"member": "Si", "r²SCAN+rVV10": -2.15, "HSE06-D3(BJ)": -2.15, "rev-vdW-DF2": -2.1, "RPBE": -2.05, "ωB97M-V": -2.27}, {"member": "Zn", "r²SCAN+rVV10": 0.3, "HSE06-D3(BJ)": 0.34, "rev-vdW-DF2": 0.25, "RPBE": 0.28, "ωB97M-V": 0.25}], "agreement": {"margin": 0.03, "all methods but RPBE": {"on_each_member's_sign": {"agree": 7, "disagree": 0}, "on_each_pair's_order": {"agree": 21, "disagree": 0}}, "all methods": {"on_each_member's_sign": {"agree": 7, "disagree": 0}, "on_each_pair's_order": {"agree": 20, "disagree": 0, "too_close_to_tell": 1}}, "HSE06-D3(BJ) against r²SCAN+rVV10": {"on_each_member's_sign": {"agree": 7, "disagree": 0}, "on_each_pair's_order": {"agree": 21, "disagree": 0}, "mean_difference": 0.00857, "mean_absolute_difference_as_percent_of_the_mean_size": 3.1, "mean_absolute_difference_in_changes_between_members_as_percent_of_their_mean_size": 3.4}, "rev-vdW-DF2 against r²SCAN+rVV10": {"on_each_member's_sign": {"agree": 7, "disagree": 0}, "on_each_pair's_order": {"agree": 21, "disagree": 0}, "mean_difference": -0.0414, "mean_absolute_difference_as_percent_of_the_mean_size": 4.9, "mean_absolute_difference_in_changes_between_members_as_percent_of_their_mean_size": 6.1}, "ωB97M-V against r²SCAN+rVV10": {"on_each_member's_sign": {"agree": 5, "disagree": 0}, "on_each_pair's_order": {"agree": 10, "disagree": 0}, "mean_difference": -0.074, "mean_absolute_difference_as_percent_of_the_mean_size": 6.7, "mean_absolute_difference_in_changes_between_members_as_percent_of_their_mean_size": 3.5}, "RPBE against r²SCAN+rVV10": {"on_each_member's_sign": {"agree": 7, "disagree": 0}, "on_each_pair's_order": {"agree": 20, "disagree": 0, "too_close_to_tell": 1}, "mean_difference": -0.0314, "mean_absolute_difference_as_percent_of_the_mean_size": 6.0, "mean_absolute_difference_in_changes_between_members_as_percent_of_their_mean_size": 7.8}}}]}